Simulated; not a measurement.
{"step": "CH2CH* → CH2* + CH*", "face": "tetragonal MoSi₂(110)", "method": "r²SCAN+rVV10 single points in two plane-wave PAW programs, our DFT code and VASP 6.6.1 (at 600 eV, mostly on its GW or hard potentials, with real-space projectors and from a rough start in RPBE), on a saddle and the minima on its two sides, as rev-vdW-DF2 made them from a learned potential's path. They share the slab of 84 atoms, the k-mesh and the smearing. Both values are without spin, so that they can be compared. rev-vdW-DF2 found no moment at the saddle, though r²SCAN may have a lower, magnetic state. The minima needn't be the lowest states of the reactants and products, and a star marks what is adsorbed. This tests the programs, and says nothing of the functional's own error.", "bonded": {"before": "C to 1 Mo and 1 Si (×2); H to 1 Mo", "top": "C to 1 Mo and 2 Si; C to 1 Mo and 1 Si", "after": "C to 2 Mo and 2 Si; C to 1 Mo and 1 Si"}, "top_above_the_minimum_before_it_eV": {"our DFT code": 0.703, "VASP": 0.706, "difference": "0.003 eV, 0.4% of their mean size"}, "top_above_the_minimum_after_it_eV": {"our DFT code": 1.449, "VASP": 1.452, "difference": "0.003 eV, 0.2% of their mean size"}, "run_times": ["r²SCAN+rVV10 single point on a slab in our DFT code, with a search for lower electronic states, 3 runs (89 atoms): 217 to 449 s each on 16 vCPUs (Intel Xeon)."]}